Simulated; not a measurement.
{"property": "how strain changes a point defect's energies", "host": "α-quartz", "formula": "SiO2", "defect": "C on a site of O paired with Hf on a site of Si", "symbol": "C_O–Hf_Si", "method": "Plane-wave PAW DFT, in a supercell of 144 sites with one k-point away from Γ, Gaussian smearing of 0.01 eV and no symmetry, at 0 K and without vibrations, dispersion or spin–orbit coupling. Each charge starts from its own lowest site, structure and spin, which a search of many sites, rebonded shapes and random moves had found in r²SCAN and HSE06, without strain and with an older build. HSE06 relaxed the atoms to 0.005 eV/Å without strain, and to 0.01 at each strain of the series. DD-r²SCAN and r²SCAN each moved the atoms again, without strain. Each method has its own lattice and elastic constants, and its cutoff's middle is 510 eV in HSE06, 570 eV in DD-r²SCAN and 570 eV in r²SCAN. DD-r²SCAN is a dielectric-dependent global hybrid on r²SCAN, whose 41.7% of exact exchange is the inverse of r²SCAN's optical permittivity. G₀W₀ gives only the slope of the host's gap, on r²SCAN's orbitals and lattice and among 4×4×2 k-points, and warned that its gap or screening isn't converged. Each relaxed cell was searched for lower electronic states, with an open shell's net spin held. A strained one starts from the unstrained structure and magnetic order, so another form may come lower under strain. Dipoles come from the stress less the perfect supercell's, averaged over the defect's own symmetry. Charged formation energies have Kumagai and Oba's correction, with r²SCAN's static permittivity and its slope in the strain. Their dipoles take the band edge's own slope, in place of the program's estimated offset.", "known_error": "Against measurements, and as a share of their mean size, HSE06 missed the volumes of 12 dopants in Si, Ge, GaAs and diamond by 20% on average, the pressure shifts of 16 levels in Si, Ge, GaAs and InP by 19%, and the traceless dipoles of 6 defects in Si and diamond by 26%, with every clear sign right. Most of those levels' shifts are largely the band's own. No other host was checked, and so no oxide or nitride.", "definitions": "Strain and stress are positive in tension. The conventional cell's a lies along x and its b in the plane of x and y, and tensors are listed as xx, yy, zz, yz, xz and xy. The elastic dipole is minus the formation energy's slope in the strain, with the atoms' chemical potentials fixed. The relaxation volume is that energy's slope in the pressure, where 1 Å³ is 6.24 meV/GPa. It's the crystal's change of volume at a fixed number of sites. An atom's listed neighbours are only its nearest, and may leave out bonds that are over about a tenth longer. A charged defect's values depend on where its electrons go, and have the Fermi level tied to the valence band's top unless they name the conduction band. Where a strain splits either edge, dipoles and slopes take its mean, while the series takes the highest valence state and the lowest conduction one. Under biaxial strain the crystal is a film on the named plane with a free face, and under uniaxial stress a bar along the named direction with free sides, both by linear elasticity. Slopes are for the printed orientation under each equivalent plane or direction. The series takes at each sign the one that lowers the energy most, as if the defect could turn. Each charge is oriented and turned by itself, so the difference of two charges' printed slopes needn't be a level's. The values hold only for the printed form and its copies under the host's symmetry. Any form on an unlike site or along an unlike bond wasn't strained, though it can lie close in energy and have slopes of the other sign.", "notes": ["In this host relaxation volumes, and the slopes that follow from them, can depend on the supercell's size. In r²SCAN a larger supercell changed 5 of 14 tested states' relaxation volumes in this host by 12 to 26%.", "A charged state's volume from the pressure series' energies is rough in this host. A level that involves a strongly relaxed state can depend on the cell. ", "At the charge +1: In the search its energy depended noticeably on the supercell's size.", "At the charge 0: In the search this pair lay above its separated parts at every Fermi level, so it isn't bound, and would last only while they can't move.", "By the search it can also take the charge -2, -1, +2, +3 and +4, at which it wasn't strained.", "All the methods share a supercell and k-point that needn't have the host's symmetry. Where an unpaired electron has nearly equal orbitals to choose from, that can pick one or turn the dipole.", "In HSE06 even the far atoms around the charge +1 moved by a mean 0.13 Å, so its dipole probably depends on the supercell."], "host_crystal": {"space_group": "P3_221", "a_b_c_Å": {"HSE06": [4.982, 4.982, 5.467], "DD-r²SCAN": [4.904, 4.904, 5.392], "r²SCAN": [4.919, 4.919, 5.416]}, "volume_per_atom_Å3": {"HSE06": 13.06, "DD-r²SCAN": 12.48, "r²SCAN": 12.61}, "bulk_modulus_GPa": {"HSE06": 32, "DD-r²SCAN": 36, "r²SCAN": 38}, "elastic_constants_in_HSE06_GPa": {"C11": 87, "C12": -3, "C13": 7, "C14": 20, "C24": -20, "C33": 94, "C44": 55, "C56": 20, "C66": 45}, "band_gap_eV": {"HSE06": 7.7, "DD-r²SCAN": 10.63, "r²SCAN": 6.61}, "gap_under_pressure_meV_per_GPa": {"HSE06": 105.0, "DD-r²SCAN": 129.0, "r²SCAN": 93.1, "G₀W₀": 77.2}, "dipole_to_add_per_unit_charge_for_the_conduction_band_in_HSE06_eV": [3.5, 3.5, 3.0, 0.0, 0.0, 0.0]}, "states": [{"charge": 1, "net_spin_μB": 1, "structure_in_HSE06": {"point_group_within_0.04_Å": "1", "in_words": "One C lies between the sites, with 1 O at 1.36 Å and 1 Si at 1.83 Å. One Hf lies between the sites, with 2 O at 1.89 to 1.92 Å, 1 C at 2.14 Å and 2 O at 2.37 to 2.38 Å. One O lies between the sites, with 1 C at 1.36 Å and 1 Si at 1.65 Å. A site of O, which in the perfect crystal has 2 neighbours at a mean 1.61 Å, is empty, with 1 Si at 1.70 Å from its middle. A site of O, which in the perfect crystal has 2 neighbours at a mean 1.61 Å, is empty, with 1 Si at 1.75 Å from its middle. A site of Si, which in the perfect crystal has 4 neighbours at a mean 1.61 Å, is empty, with 2 O at 1.84 to 1.97 Å from its middle. The host's other largest moves are O by 0.72 Å, O by 0.57 Å, O by 0.46 Å and O by 0.46 Å. The largest moments, in μB, are 0.51 on C, 0.15 on O and 0.11 on Hf.", "nearest_atoms_Å": ["C -0.26 -0.80 -0.21", "Hf -1.12 1.06 -0.83", "O 0.73 -0.66 0.70", "Si 1.49 -1.65 1.78", "Si -0.68 -1.93 -1.59", "O -0.97 1.97 0.81", "O 0.60 1.55 -1.55", "O -1.87 -1.00 -2.40", "O -3.46 1.37 -0.95", "O -1.91 2.55 -2.51", "O 1.75 -2.99 0.95", "O -2.87 -2.55 -4.47"]}, "Bader_charges_and_volumes_in_HSE06": "C -0.63 e and 15.2 Å³; Hf +2.58 e and 12.0 Å³; O -1.40 e and 16.7 Å³; the perfect host's O -1.68 e and 18.2 Å³; the perfect host's Si +3.35 e and 2.7 Å³", "elastic_dipole_eV": {"HSE06": [-6.3, 14.5, -3.5, -3.2, -9.1, -7.5], "DD-r²SCAN": [-5.0, 15.6, -2.5, -3.9, -9.3, -9.1], "r²SCAN": [-3.5, 15.1, -1.2, -3.7, -8.7, -8.4]}, "relaxation_volume_Å3": {"HSE06": 9.6, "DD-r²SCAN": 13.8, "r²SCAN": 16.4}, "relaxation_volume_with_the_Fermi_level_at_the_conduction_band_Å3": {"HSE06": 26.5, "DD-r²SCAN": 34.5, "r²SCAN": 31.3}, "slopes_of_the_formation_energy": {"meV_per_%_of_biaxial_strain": {"(0 0 1)": {"HSE06": -87, "DD-r²SCAN": -110, "r²SCAN": -119}}, "meV_per_%_of_strain_under_uniaxial_stress": {"[1 0 0]": {"HSE06": 55, "DD-r²SCAN": 55, "r²SCAN": 46}, "[1 1 0]": {"HSE06": -52, "DD-r²SCAN": -41, "r²SCAN": -39}, "[0 1 0]": {"HSE06": -128, "DD-r²SCAN": -154, "r²SCAN": -156}}}}, {"charge": 0, "net_spin_μB": 2, "structure_in_HSE06": {"point_group_within_0.04_Å": "1", "in_words": "One C has 1 Si at 1.80 Å and 1 Hf at 2.11 Å, and lies on a site of O, which in the perfect crystal has 2 neighbours at a mean 1.61 Å. One Hf has 3 O at 1.92 Å and 1 C at 2.11 Å, and lies 0.51 Å from a site of Si, which in the perfect crystal has 4 neighbours at a mean 1.61 Å. The host's other largest moves are O by 0.59 Å, O by 0.56 Å, O by 0.43 Å and O by 0.42 Å. The largest moments, in μB, are 1.40 on C, 0.20 on Hf and 0.17 on Si.", "nearest_atoms_Å": ["C 0.67 -0.38 0.74", "Hf -0.65 0.45 -0.68", "Si 1.25 -1.92 1.47", "O -1.61 1.77 0.33", "O 0.63 1.07 -1.97", "O -1.67 -1.07 -1.28", "O -2.34 -1.86 -3.65"]}, "Bader_charges_and_volumes_in_HSE06": "C -1.30 e and 23.9 Å³; Hf +2.61 e and 12.5 Å³", "elastic_dipole_eV": {"HSE06": [-0.1, 13.8, 6.0, 0.4, -0.2, -1.1], "DD-r²SCAN": [0.2, 14.7, 6.4, 0.6, -0.4, -1.2], "r²SCAN": [0.8, 14.0, 6.6, 0.6, -0.4, -1.1]}, "relaxation_volume_Å3": {"HSE06": 33.1, "DD-r²SCAN": 31.9, "r²SCAN": 30.1}, "slopes_of_the_formation_energy": {"meV_per_%_of_biaxial_strain": {"(0 0 1)": {"HSE06": -128, "DD-r²SCAN": -138, "r²SCAN": -133}}, "meV_per_%_of_strain_under_uniaxial_stress": {"[1 0 0]": {"HSE06": 12, "DD-r²SCAN": 26, "r²SCAN": 23}, "[1 1 0]": {"HSE06": -89, "DD-r²SCAN": -91, "r²SCAN": -85}, "[0 1 0]": {"HSE06": -107, "DD-r²SCAN": -112, "r²SCAN": -104}}}}], "levels": [{"transition": "(+1/0)", "notes": ["These charges' lowest forms are different centres, on unlike sites, along unlike axes or with their parts exchanged. So this level and its shifts hold only if the defect can move from one to the other."], "above_the_valence_band_eV": {"HSE06": 2.98, "DD-r²SCAN": 4.53, "r²SCAN": 2.1}, "growth_of_its_distance_from_the_valence_band_meV_per_GPa": {"HSE06": 147, "DD-r²SCAN": 113, "r²SCAN": 86}, "growth_of_its_distance_from_the_conduction_band_meV_per_GPa": {"HSE06": -42, "DD-r²SCAN": 16, "r²SCAN": 7}}], "agreement_of_the_methods": "Each of the defect's volumes and slopes has 3 methods. Of the 13 that aren't close to zero, they differ on the sign of 1 (the shift of (+1/0) from the conduction band), and their range is a median 23% of the largest size. They agree on the order of the charges' volumes.", "series_in_HSE06": {"hydrostatic_pressure": {"volume_change_%": [-1.5, 0.0, 1.5], "pressure_GPa": [0.52, 0.0, -0.45], "band_gap_eV": [7.754, 7.702, 7.649], "charge_+1": {"change_in_formation_energy_meV": [32, 0, -19], "the_same_at_the_conduction_band_meV": [83, 0, -72], "mean_distance_from_C_to_its_1_nearest_O_Å": [1.354, 1.356, 1.359], "mean_distance_from_Hf_to_its_2_nearest_O_Å": [1.906, 1.905, 1.903]}, "charge_0": {"change_in_formation_energy_meV": [101, 0, -96], "mean_distance_from_C_to_its_1_nearest_Si_Å": [1.797, 1.798, 1.799], "mean_distance_from_Hf_to_its_3_nearest_O_Å": [1.92, 1.92, 1.92]}, "(+1/0)_between_different_centres_above_the_valence_band_eV": [3.054, 2.984, 2.907]}, "biaxial_strain_on_(0 0 1)": {"strain_%": [-2.0, -1.0, 0.0, 1.0, 2.0], "stress_GPa": [-1.82, -0.88, 0.0, 0.78, 1.53], "volume_change_per_unit_strain": 1.85, "band_gap_eV": [7.834, 7.768, 7.702, 7.633, 7.55], "rise_of_the_valence_top_beyond_its_mean_slope_meV": [-1, -1, 0, 4, 21], "charge_+1": {"change_in_formation_energy_meV": [192, 90, 0, -76, -110], "the_same_at_the_conduction_band_meV": [323, 156, 0, -145, -262], "mean_distance_from_C_to_its_1_nearest_O_Å": [1.353, 1.354, 1.356, 1.359, 1.363], "mean_distance_from_Hf_to_its_2_nearest_O_Å": [1.907, 1.906, 1.905, 1.902, 1.9]}, "charge_0": {"change_in_formation_energy_meV": [264, 130, 0, -123, -236], "mean_distance_from_C_to_its_1_nearest_Si_Å": [1.794, 1.796, 1.798, 1.8, 1.802], "mean_distance_from_Hf_to_its_3_nearest_O_Å": [1.919, 1.919, 1.92, 1.92, 1.921]}, "(+1/0)_between_different_centres_above_the_valence_band_eV": [3.057, 3.024, 2.984, 2.937, 2.858]}, "uniaxial_stress_along_[1 0 0]_unless_another_is_named": {"strain_%": [-1.0, 0.0, 1.0], "stress_GPa": [-0.8, 0.0, 0.8], "volume_change_per_unit_strain": 0.89, "band_gap_eV": [7.733, 7.702, 7.657], "rise_of_the_valence_top_beyond_its_mean_slope_meV": [0, 0, 13], "charge_+1": {"direction": ["[1 0 0]", null, "[0 1 0]"], "change_in_formation_energy_meV": [-51, 0, -111], "the_same_at_the_conduction_band_meV": [-20, 0, -157], "mean_distance_from_C_to_its_1_nearest_O_Å": [1.355, 1.356, 1.357], "mean_distance_from_Hf_to_its_2_nearest_O_Å": [1.905, 1.905, 1.904]}, "charge_0": {"direction": ["[1 0 0]", null, "[0 1 0]"], "change_in_formation_energy_meV": [-12, 0, -108], "mean_distance_from_C_to_its_1_nearest_Si_Å": [1.797, 1.798, 1.8], "mean_distance_from_Hf_to_its_3_nearest_O_Å": [1.921, 1.92, 1.921]}, "(+1/0)_between_different_centres_above_the_valence_band_eV": [3.023, 2.984, 2.988]}}, "run_times": ["HSE06 relaxation and search for lower states of the perfect supercell, in the DFT code (144 atoms): 24 s on one H200.", "HSE06 relaxation and search for lower states, in the DFT code, 2 runs (144 atoms): 28 to 29 s each on one H100.", "HSE06 relaxations and searches for lower states under strain of the perfect supercell, in the DFT code (144 atoms): 37 s on one H100.", "HSE06 relaxations and searches for lower states under strain of the perfect supercell, in the DFT code, 3 runs (144 atoms): 38 to 68 s each on one H200.", "HSE06 relaxations and searches for lower states under strain, in the DFT code, 2 runs (144 atoms): 179 to 201 s each on one H100.", "DD-r²SCAN relaxation and search for lower states of the perfect supercell, in the DFT code (144 atoms): 47 s on one H200.", "DD-r²SCAN relaxation and search for lower states, in the DFT code, 2 runs (144 atoms): 50 to 52 s each on one H100.", "r²SCAN relaxation and search for lower states of the perfect supercell, in the DFT code (144 atoms): 97 s on 8 vCPUs (AMD EPYC).", "r²SCAN relaxation and search for lower states, in the DFT code, 2 runs (144 atoms): 195 to 224 s each on 8 vCPUs (AMD EPYC 9755)."]}